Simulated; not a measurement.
{"series": "Paramagnetic pairs with an interstitial H in zinc-blende GaAs, at the charge +1", "what_changes": "its partner (a small v is a vacancy)", "about": "These values are gathered from the members' own records, and the series may have further members that aren't given here. A pair of members is compared in the methods that have both. The methods disagree on it if two put it in opposite orders, each by more than any stated margin, and it's otherwise too close to tell if one is within that margin. Signs are counted likewise. A percentage is null where the mean size is within the margin. Agreement between methods doesn't show that they're right.", "quantities": [{"quantity": "the principal hyperfine coupling of ⁷⁵As, for the shell and along the axis where it's largest in HSE06, in MHz", "methods_and_checks": ["These are calculated by DFT in VASP, in HSE06, a dielectric-dependent PBE0, r²SCAN and PBEsol, all at HSE06's static structure, with no spin–orbit coupling. Even in the hybrids, a small isotropic part can be off by tens of per cent or more for that reason, as each record's tests on radicals show. Each cell has one k-point. For the same spin density a coupling goes as 1/S. Against measured couplings, HSE06's median error in size was 7% for nuclei other than transition-metal guests' own, which passed our check, and 39% for those, which missed it: d³ and d⁵ ions were too small, and the d⁷ and d⁸ ions of Co, Ni and Cu too large."], "members": [{"member": "O_As, S = 1/2", "note": "never the lowest charge", "HSE06": 77.6, "DD-PBE0": 66.7, "r²SCAN": 84.8, "PBEsol": 57.8}, {"member": "S_As, S = 1/2", "note": "never the lowest charge", "HSE06": 51.0, "DD-PBE0": 47.5, "r²SCAN": 59.5, "PBEsol": 47.4}, {"member": "Se_As, S = 1/2", "note": "never the lowest charge", "HSE06": 42.9, "DD-PBE0": 39.9, "r²SCAN": 50.3, "PBEsol": 39.8}, {"member": "Si_Ga, S = 1/2", "note": "never the lowest charge", "HSE06": 545.0, "DD-PBE0": 465.0, "r²SCAN": 529.0, "PBEsol": 436.0}, {"member": "Sn_Ga, S = 1/2", "note": "never the lowest charge", "HSE06": 438.0, "DD-PBE0": 401.0, "r²SCAN": 448.0, "PBEsol": 352.0}, {"member": "v_As, S = 1/2", "note": "never the lowest charge. In PBEsol this coupling differs between the one k-point and a mesh by 12% of the larger.", "HSE06": 165.0, "DD-PBE0": 142.0, "r²SCAN": 166.0, "PBEsol": 123.0}], "agreement": {"margin": 1.0, "all methods": {"on_each_member's_sign": {"agree": 6, "disagree": 0}, "on_each_pair's_order": {"agree": 15, "disagree": 0}}, "DD-PBE0 against HSE06": {"on_each_member's_sign": {"agree": 6, "disagree": 0}, "on_each_pair's_order": {"agree": 15, "disagree": 0}, "mean_difference": -26.2, "mean_absolute_difference_as_percent_of_the_mean_size": 11.9, "mean_absolute_difference_in_changes_between_members_as_percent_of_their_mean_size": 13.2}, "r²SCAN against HSE06": {"on_each_member's_sign": {"agree": 6, "disagree": 0}, "on_each_pair's_order": {"agree": 15, "disagree": 0}, "mean_difference": 3.02, "mean_absolute_difference_as_percent_of_the_mean_size": 3.8, "mean_absolute_difference_in_changes_between_members_as_percent_of_their_mean_size": 4.1}, "PBEsol against HSE06": {"on_each_member's_sign": {"agree": 6, "disagree": 0}, "on_each_pair's_order": {"agree": 15, "disagree": 0}, "mean_difference": -43.9, "mean_absolute_difference_as_percent_of_the_mean_size": 20.0, "mean_absolute_difference_in_changes_between_members_as_percent_of_their_mean_size": 21.3}}}, {"quantity": "the principal hyperfine coupling of ⁶⁹Ga, for the shell and along the axis where it's largest in HSE06, in MHz", "methods_and_checks": ["These are calculated by DFT in VASP, in HSE06, a dielectric-dependent PBE0, r²SCAN and PBEsol, all at HSE06's static structure, with no spin–orbit coupling. Even in the hybrids, a small isotropic part can be off by tens of per cent or more for that reason, as each record's tests on radicals show. Each cell has one k-point. For the same spin density a coupling goes as 1/S. Against measured couplings, HSE06's median error in size was 7% for nuclei other than transition-metal guests' own, which passed our check, and 39% for those, which missed it: d³ and d⁵ ions were too small, and the d⁷ and d⁸ ions of Co, Ni and Cu too large."], "members": [{"member": "O_As, S = 1/2", "note": "never the lowest charge", "HSE06": 1109.0, "DD-PBE0": 952.0, "r²SCAN": 1039.0, "PBEsol": 815.0}, {"member": "S_As, S = 1/2", "note": "never the lowest charge", "HSE06": 601.0, "DD-PBE0": 566.0, "r²SCAN": 593.0, "PBEsol": 563.0}, {"member": "Se_As, S = 1/2", "note": "never the lowest charge", "HSE06": 513.0, "DD-PBE0": 487.0, "r²SCAN": 507.0, "PBEsol": 488.0}, {"member": "Si_Ga, S = 1/2", "note": "never the lowest charge", "HSE06": 50.2, "DD-PBE0": 55.0, "r²SCAN": 54.5, "PBEsol": 61.6}, {"member": "Sn_Ga, S = 1/2", "note": "never the lowest charge. In PBEsol this coupling differs between the one k-point and a mesh by 19% of the larger.", "HSE06": 73.4, "DD-PBE0": 66.6, "r²SCAN": 71.9, "PBEsol": 59.4}, {"member": "v_As, S = 1/2", "note": "never the lowest charge. In PBEsol this coupling differs between the one k-point and a mesh by 13% of the larger.", "HSE06": 1769.0, "DD-PBE0": 1500.0, "r²SCAN": 1691.0, "PBEsol": 1261.0}], "agreement": {"margin": 1.0, "all methods": {"on_each_member's_sign": {"agree": 6, "disagree": 0}, "on_each_pair's_order": {"agree": 14, "disagree": 1}}, "DD-PBE0 against HSE06": {"on_each_member's_sign": {"agree": 6, "disagree": 0}, "on_each_pair's_order": {"agree": 15, "disagree": 0}, "mean_difference": -81.5, "mean_absolute_difference_as_percent_of_the_mean_size": 12.1, "mean_absolute_difference_in_changes_between_members_as_percent_of_their_mean_size": 15.5}, "r²SCAN against HSE06": {"on_each_member's_sign": {"agree": 6, "disagree": 0}, "on_each_pair's_order": {"agree": 15, "disagree": 0}, "mean_difference": -26.5, "mean_absolute_difference_as_percent_of_the_mean_size": 4.1, "mean_absolute_difference_in_changes_between_members_as_percent_of_their_mean_size": 5.3}, "PBEsol against HSE06": {"on_each_member's_sign": {"agree": 6, "disagree": 0}, "on_each_pair's_order": {"agree": 14, "disagree": 1}, "mean_difference": -145.0, "mean_absolute_difference_as_percent_of_the_mean_size": 21.6, "mean_absolute_difference_in_changes_between_members_as_percent_of_their_mean_size": 29.3}}}]}